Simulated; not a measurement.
{"series": "Ordered monolayers: R = octadecyl; bare AlN(10-10); 2.59 molecules per nm²", "what_changes": "the head", "about": "These values are gathered from the members' own records, and the series may have further members that aren't given here. A pair of members is compared in the methods that have both. The methods disagree on it if two put it in opposite orders, each by more than any stated margin, and it's otherwise too close to tell if one is within that margin. Signs are counted likewise. A percentage is null where the mean size is within the margin. Agreement between methods doesn't show that they're right.", "quantities": [{"quantity": "the energy of the equation, per molecule, in eV", "methods_and_checks": ["Plane-wave PAW DFT in VASP 6.6.1, at 0 K with no vibrations. rev-vdW-DF2 relaxed the structures, and r²SCAN+rVV10, optB88-vdW and BEEF-vdW are single points on those. These calculations missed our marks against measured monolayers, as their changes of work function are off by 69 to 87%, mostly too negative, and their energies are unchecked. A second, harder search of 55 random layers found a packing over 0.1 eV lower for 3 of them, by up to 0.3 eV (16%). It moved their changes of work function, which depend strongly on the packing, by about 0.14 eV (12%) on average, and by up to 1.6 eV."], "members": [{"member": "R–COOH → RCOO* + H*", "rev-vdW-DF2": -5.86, "r²SCAN+rVV10": -6.14, "optB88-vdW": -6.57, "BEEF-vdW": -5.5}, {"member": "R–NH₂ → RNH₂*", "note": "Protons moved as it relaxed. In each cell the molecules have given 2 to the face, where by the equation they give none. The values are of the relaxed structure.", "rev-vdW-DF2": -3.93, "r²SCAN+rVV10": -4.05, "optB88-vdW": -4.56, "BEEF-vdW": -3.53}, {"member": "R–OH → RO* + H*", "rev-vdW-DF2": -4.56, "r²SCAN+rVV10": -4.76, "optB88-vdW": -5.23, "BEEF-vdW": -4.15}, {"member": "R–PO(OH)₂ → RPO₃H* + H*", "note": "Protons moved as it relaxed. In each cell the molecules have given 4 to the face, where by the equation they give 2. The values are of the relaxed structure.", "rev-vdW-DF2": -7.8, "r²SCAN+rVV10": -8.18, "optB88-vdW": -8.58, "BEEF-vdW": -7.39}, {"member": "R–SH → RS* + H*", "rev-vdW-DF2": -4.45, "r²SCAN+rVV10": -4.62, "optB88-vdW": -5.08, "BEEF-vdW": -3.99}, {"member": "R–SO₃H → RSO₃* + H*", "rev-vdW-DF2": -6.27, "r²SCAN+rVV10": -6.58, "optB88-vdW": -7.01, "BEEF-vdW": -5.89}], "agreement": {"margin": 0.1, "all methods": {"on_each_member's_sign": {"agree": 6, "disagree": 0}, "on_each_pair's_order": {"agree": 15, "disagree": 0}}, "r²SCAN+rVV10 against rev-vdW-DF2": {"on_each_member's_sign": {"agree": 6, "disagree": 0}, "on_each_pair's_order": {"agree": 15, "disagree": 0}, "mean_difference": -0.243, "mean_absolute_difference_as_percent_of_the_mean_size": 4.4, "mean_absolute_difference_in_changes_between_members_as_percent_of_their_mean_size": 6.9}, "optB88-vdW against rev-vdW-DF2": {"on_each_member's_sign": {"agree": 6, "disagree": 0}, "on_each_pair's_order": {"agree": 15, "disagree": 0}, "mean_difference": -0.693, "mean_absolute_difference_as_percent_of_the_mean_size": 12.7, "mean_absolute_difference_in_changes_between_members_as_percent_of_their_mean_size": 4.3}, "BEEF-vdW against rev-vdW-DF2": {"on_each_member's_sign": {"agree": 6, "disagree": 0}, "on_each_pair's_order": {"agree": 15, "disagree": 0}, "mean_difference": 0.403, "mean_absolute_difference_as_percent_of_the_mean_size": 7.4, "mean_absolute_difference_in_changes_between_members_as_percent_of_their_mean_size": 2.3}}}, {"quantity": "the change of work function, in eV", "methods_and_checks": ["Plane-wave PAW DFT in VASP 6.6.1, at 0 K with no vibrations. rev-vdW-DF2 relaxed the structures, and r²SCAN+rVV10, optB88-vdW and BEEF-vdW are single points on those. These calculations missed our marks against measured monolayers, as their changes of work function are off by 69 to 87%, mostly too negative, and their energies are unchecked. A second, harder search of 55 random layers found a packing over 0.1 eV lower for 3 of them, by up to 0.3 eV (16%). It moved their changes of work function, which depend strongly on the packing, by about 0.14 eV (12%) on average, and by up to 1.6 eV."], "members": [{"member": "R–COOH → RCOO* + H*", "rev-vdW-DF2": -1.43, "r²SCAN+rVV10": -1.44, "optB88-vdW": -1.43, "BEEF-vdW": -1.35}, {"member": "R–NH₂ → RNH₂*", "note": "Protons moved as it relaxed. In each cell the molecules have given 2 to the face, where by the equation they give none. The values are of the relaxed structure.", "rev-vdW-DF2": -0.92, "r²SCAN+rVV10": -0.89, "optB88-vdW": -0.91, "BEEF-vdW": -0.83}, {"member": "R–OH → RO* + H*", "rev-vdW-DF2": -0.25, "r²SCAN+rVV10": -0.21, "optB88-vdW": -0.25, "BEEF-vdW": -0.16}, {"member": "R–PO(OH)₂ → RPO₃H* + H*", "note": "Protons moved as it relaxed. In each cell the molecules have given 4 to the face, where by the equation they give 2. The values are of the relaxed structure.", "rev-vdW-DF2": 1.05, "r²SCAN+rVV10": 1.17, "optB88-vdW": 1.08, "BEEF-vdW": 1.22}, {"member": "R–SH → RS* + H*", "rev-vdW-DF2": -0.7, "r²SCAN+rVV10": -0.67, "optB88-vdW": -0.69, "BEEF-vdW": -0.61}, {"member": "R–SO₃H → RSO₃* + H*", "rev-vdW-DF2": -0.31, "r²SCAN+rVV10": -0.27, "optB88-vdW": -0.31, "BEEF-vdW": -0.23}], "agreement": {"margin": 0.3, "all methods": {"on_each_member's_sign": {"agree": 4, "disagree": 0, "too_close_to_tell": 2}, "on_each_pair's_order": {"agree": 13, "disagree": 0, "too_close_to_tell": 2}}, "r²SCAN+rVV10 against rev-vdW-DF2": {"on_each_member's_sign": {"agree": 4, "disagree": 0, "too_close_to_tell": 2}, "on_each_pair's_order": {"agree": 13, "disagree": 0, "too_close_to_tell": 2}, "mean_difference": 0.0417, "mean_absolute_difference_as_percent_of_the_mean_size": 5.8, "mean_absolute_difference_in_changes_between_members_as_percent_of_their_mean_size": 4.7}, "optB88-vdW against rev-vdW-DF2": {"on_each_member's_sign": {"agree": 5, "disagree": 0, "too_close_to_tell": 1}, "on_each_pair's_order": {"agree": 13, "disagree": 0, "too_close_to_tell": 2}, "mean_difference": 0.00833, "mean_absolute_difference_as_percent_of_the_mean_size": 1.1, "mean_absolute_difference_in_changes_between_members_as_percent_of_their_mean_size": 1.3}, "BEEF-vdW against rev-vdW-DF2": {"on_each_member's_sign": {"agree": 4, "disagree": 0, "too_close_to_tell": 2}, "on_each_pair's_order": {"agree": 13, "disagree": 0, "too_close_to_tell": 2}, "mean_difference": 0.1, "mean_absolute_difference_as_percent_of_the_mean_size": 12.9, "mean_absolute_difference_in_changes_between_members_as_percent_of_their_mean_size": 3.2}}}]}